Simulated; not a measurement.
{"material": "I-42m Cu₂CdGeTe₄(110) on Pn-3m Cu₂O(110)", "family": "junctions of semiconductors and insulators", "design": {"substrate": "Cu2O", "film": "Cu2CdGeTe4", "fit": 1}, "method": "One abrupt interface between two stoichiometric slabs in vacuum, at 0 K, with the film strained to the substrate. Indices are on the axes of each space group's standard setting. Each crystal was relaxed beforehand in r²SCAN+rVV10 in VASP. The learned potential PET-MAD ranked its faces and endings, and with D3 chose the arrangement, and but for magnetic metals and some other magnets set the film's thinning and inner displacements and each slab's far face, which DFT holds as they are. r²SCAN+rVV10 in our DFT code (PAW, 480 eV, dipole correction) relaxed up to 6 Å on each side of the interface, and the same atoms of each slab alone, for up to three pairs of endings. The values are those of the pair with the highest work of separation less the cost of its two cuts, which is the potential's less what the bare slabs gain in DFT. That pair's bare substrate is then looked up in a table, made once beforehand, of the slabs that this library's calculations relaxed for the same cut of that face. The lowest in the same cell and on the same k-mesh is taken, unless one on another mesh, or in a smaller cell that tiles this one, is clearly lower. Any with more paired anions is passed over. The table's slab is run as it stands, in this cell and on this k-mesh, and here it's 0.24 J/m² lower than the search's own. So the work of separation, the substrate's bare levels and the dipole are that slab's. The bare film is the search's own, and may not be its lowest. The field that carries the joined cell's band edges to the interface is still fitted with the search's own slab. Band edges are those of the unstrained bulk crystals in HSE06, plus any spin–orbit shift, lined up by the atoms' potentials in each slab's middle, and followed to the interface along any field there. The spin–orbit shifts of Cu₂CdGeTe₄ are HSE06's own, on that build. They're how far the whole zone's edges move, against the mean potential, when the coupling is turned on. The spin–orbit shifts of Cu₂O are from r²SCAN in VASP.", "check_against_measurements": {"summary": "The valence offsets were compared with published measurements on 103 pairs, whatever face was measured, and the conduction offsets on 40, many of them derived from measured gaps. They were 0.91 and 0.93 eV off (root mean square). Half of the valence offsets were within 0.38 eV, but 19 missed by over 1 eV, and the worst by 3.9 eV. Sorted afterwards, those with a face that is said to be made neutral by a partly filled plane, or with a warning of a field, did no better than predicting no change, and those with a gap of over 6 eV were about 1.2 eV off. The work and the dipole are unchecked. About a fifth of the library was added after this comparison: most of its magnets, ordered alloys and semimetals, every crystal of over 24 atoms, and those with Pr, Nd or a noble gas.", "properties": {"valence offset": {"bar": "missed, with a mean error in a change of 0.92 eV, against a bar of 0.35 and 1.76 for predicting no change", "least_change_taken_as_resolved": "0.95 eV"}, "conduction offset": {"bar": "missed, with a mean error in a change of 0.70 eV, against a bar of 0.35 and 1.42 for predicting no change", "least_change_taken_as_resolved": "0.95 eV"}}}, "known_limit": "Our DFT code often warns that a k-mesh, which is shifted off Γ, lacks the crystal's symmetry. For 107 bulk crystals with that warning, the HSE06 gaps were within 0.1 eV of VASP's. Its effect on the slabs is untested.", "warnings": ["Nothing tests how far the two crystals would react in time, or whether this interface could be grown. Other faces, endings or oxygen contents can give very different values."], "caution": "Some of these results are doubtful; see the notes after them.", "substrate": {"formula": "Cu2O", "space_group": "Pn-3m", "lattice_lengths_A": [4.24, 4.24, 4.24], "face": "(110)", "cells_in_the_ending": 1, "outer_planes_before_relaxing": "Cu, Cu₂O₂ at 1.5 Å, Cu₂ at 3.0 Å (the cut goes through a plane of Cu₂, and leaves it partly filled, with Cu)", "on_the_relaxed_bare_face": "each element's outermost atom lies at a depth of 0.0 Å for Cu and 0.0 Å for O", "hse06_gap_eV": 1.95, "r2scan_rvv10_gap_without_spin_orbit_coupling_eV": 0.79, "spin_orbit_coupling_included": true, "bare_ionisation_energy_eV": 5.49, "bare_electron_affinity_eV": 3.54}, "film": {"formula": "Cu2CdGeTe4", "space_group": "I-42m", "lattice_lengths_A": [6.153, 6.153, 11.938], "face": "(110)", "cells_in_the_ending": 1, "outer_planes_before_relaxing": "CuTe, CdGeTe₂ at 2.2 Å (the cut goes through a plane of Cu₂Te₂, and leaves it partly filled, with CuTe)", "on_the_relaxed_bare_face": "each element's outermost atom lies at a depth of 0.0 Å for Te, 2.0 Å for Cu, 2.0 Å for Ge and 2.6 Å for Cd", "note": "The lattice lengths are the unstrained crystal's, and the bare levels the strained film's.", "hse06_gap_eV": 0.45, "r2scan_rvv10_gap_without_spin_orbit_coupling_eV": 0.16, "spin_orbit_coupling_included": true, "bare_ionisation_energy_eV": 5.41, "bare_electron_affinity_eV": 4.97}, "fit": "1 cell of Cu₂CdGeTe₄(110) on 2 of Cu₂O(110), with [1-11] along [1-11], in 50.8 Å² and 144 atoms; the film is strained by +0.4% and −2.5% in the plane and +0.6% along its normal", "values": {"valence_offset_eV": 0.59, "conduction_offset_eV": -0.92, "work_of_separation_J_per_m2": 0.82, "shortest_distance_across_A": 1.94, "interface_dipole_eV": 0.53, "alignment": "straddling (type I), with the lower conduction edge in Cu₂CdGeTe₄ and the higher valence edge in Cu₂CdGeTe₄"}, "standard_errors": {}, "definitions": {"valence_offset_eV": "The film's valence edge less the substrate's.", "conduction_offset_eV": "The film's conduction edge less the substrate's.", "work_of_separation_J_per_m2": "The energy to part the interface into two relaxed slabs, with the film still strained.", "shortest_distance_across_A": "The shortest distance between an atom of the substrate and one of the film.", "interface_dipole_eV": "How far joining raises the film's levels against the substrate's, from where a common vacuum level puts them."}, "search": ["the learned potential PET-MAD, with D3's dispersion, relaxed 32 placings, and has a work of separation of 1.19 J/m² for this one, against its own bare slabs", "Cu₂O ends, before relaxing and in one cell of its face, in Cu, Cu₂O₂ at 1.5 Å, Cu₂ at 3.0 Å (the cut goes through a plane of Cu₂, and leaves it partly filled, with Cu)", "Cu₂CdGeTe₄ ends, before relaxing and in one cell of its face, in CuTe, CdGeTe₂ at 2.2 Å (the cut goes through a plane of Cu₂Te₂, and leaves it partly filled, with CuTe)"], "other_endings": [], "bonding": "shortest distance across 1.94 Å (Cu–O, the film's atom first); contacts within 1.17 times their covalent radii and 0.7 Å of both atoms' shortest: Cu–O 2.0 per nm² at 1.94 Å, Te–Cu 7.9 per nm² at 2.49–2.94 Å, Cu–Cu 2.0 per nm² at 2.55 Å, Cd–Cu 2.0 per nm² at 2.60 Å", "structure": {"cell_A": [[4.24, 5.996, 0.0], [-4.24, 5.996, 0.0], [0.0, 0.0, 64.0]], "symbols": "Cu Cu Cu O O Cu Cu Cu Cu O O Cu Cu Cu Cu O O Cu Cu Cu Cu O O Cu Cu Cu Cu O O Cu Cu Cu Cu O O Cu Cu Cu Cu O O Cu Cu Cu Cu O O Cu Cu Cu Cu O O Cu Cu Cu Cu O O Cu Cu Cu Cu O O Cu Cu Cu Cu O O Cu Cu Cu Cu O O Cu Cu Cu Cu O O Cu Cu Cu Cu O O Cu Cu Cu Cu O O Cu Cu Te Cd Ge Te Te Te Cu Cu Te Cd Ge Te Te Te Cu Cu Te Cd Ge Te Te Te Cu Cu Te Cd Ge Te Te Te Cu Cu Te Cd Ge Te Te Te Cu Cu Te Cd Ge Te Te Te Cu", "substrate_atoms": 96, "positions_from_the_learned_potential_A": [[1.82, 3.0, 7.28], [-0.88, 10.59, 8.1], [-0.88, 7.41, 8.09], [0.05, 3.0, 7.93], [-1.99, 6.0, 7.96], [-3.1, 6.0, 9.41], [0.92, 3.0, 9.6], [-1.0, 7.51, 10.95], [-1.0, 10.48, 10.95], [-4.19, 6.0, 10.91], [-2.09, 9.0, 10.98], [1.06, 3.0, 12.43], [-3.18, 6.0, 12.43], [3.18, 4.5, 13.93], [-1.06, 7.49, 13.93], [0.0, 3.0, 13.93], [-2.12, 6.0, 13.93], [-3.18, 6.0, 15.43], [1.06, 3.0, 15.43], [-1.06, 7.49, 16.93], [3.18, 4.5, 16.93], [0.0, 0.0, 16.93], [2.12, 3.0, 16.93], [1.06, 3.0, 18.43], [-3.18, 6.0, 18.43], [3.18, 4.5, 19.93], [-1.06, 7.49, 19.93], [0.0, 3.0, 19.93], [-2.12, 6.0, 19.93], [-3.18, 6.0, 21.43], [1.06, 3.0, 21.43], [-1.06, 7.49, 22.92], [3.18, 4.5, 22.92], [0.0, 0.0, 22.92], [2.12, 3.0, 22.92], [1.06, 3.0, 24.42], [-3.18, 6.0, 24.42], [3.12, 4.52, 25.9], [-1.07, 7.48, 25.85], [0.06, 2.97, 25.95], [-2.08, 5.96, 25.88], [-3.17, 5.89, 27.34], [1.06, 2.95, 27.51], [-1.18, 7.42, 29.12], [3.11, 4.43, 28.8], [-0.01, 11.86, 28.79], [2.05, 2.97, 29.06], [1.48, 6.2, 30.16], [1.82, 9.0, 7.28], [-0.88, 4.6, 8.1], [-0.88, 1.41, 8.09], [0.05, 9.0, 7.93], [2.24, 6.0, 7.96], [1.14, 6.0, 9.41], [0.92, 8.99, 9.6], [-1.0, 1.52, 10.95], [-1.0, 4.49, 10.95], [0.05, 6.0, 10.91], [-2.09, 3.0, 10.98], [1.06, 8.99, 12.43], [1.06, 6.0, 12.43], [-1.06, 4.5, 13.93], [3.18, 7.49, 13.93], [0.0, 8.99, 13.93], [2.12, 6.0, 13.93], [1.06, 6.0, 15.43], [1.06, 8.99, 15.43], [3.18, 7.49, 16.93], [-1.06, 4.5, 16.93], [0.0, 6.0, 16.93], [-2.12, 3.0, 16.93], [1.06, 8.99, 18.43], [1.06, 6.0, 18.43], [-1.06, 4.5, 19.93], [-1.06, 1.5, 19.93], [0.0, 8.99, 19.93], [2.12, 6.0, 19.93], [1.06, 6.0, 21.43], [1.06, 8.99, 21.43], [3.18, 7.49, 22.92], [-1.06, 4.5, 22.92], [0.0, 6.0, 22.92], [-2.12, 3.0, 22.92], [1.06, 8.99, 24.42], [1.06, 6.0, 24.42], [-1.0, 4.47, 25.91], [-1.03, 1.49, 25.91], [-0.08, 9.01, 25.85], [2.09, 6.03, 25.94], [1.0, 6.03, 27.43], [1.07, 9.02, 27.27], [3.2, 7.44, 28.57], [-1.06, 4.54, 28.7], [-0.01, 6.01, 28.96], [-2.03, 3.02, 28.63], [-3.02, 6.01, 30.29], [0.09, 8.93, 55.91], [-1.55, 7.38, 56.72], [2.83, 5.64, 53.82], [-1.15, 6.12, 54.55], [1.05, 10.44, 54.27], [0.68, 4.26, 54.75], [-1.23, 7.67, 52.4], [1.0, 3.29, 52.39], [0.9, 9.01, 52.16], [-1.13, 1.77, 52.08], [-1.14, 6.12, 50.05], [3.1, 6.1, 50.05], [1.09, 4.43, 50.06], [0.86, 10.43, 50.05], [-1.13, 1.73, 47.99], [0.99, 9.12, 47.87], [0.99, 3.13, 47.87], [-1.13, 7.73, 47.74], [3.1, 6.12, 45.67], [-1.14, 6.1, 45.67], [1.09, 10.43, 45.68], [0.86, 4.43, 45.68], [-1.13, 7.73, 43.61], [0.99, 3.12, 43.49], [0.99, 9.12, 43.49], [-1.13, 1.73, 43.36], [-1.14, 6.12, 41.3], [3.1, 6.1, 41.3], [1.09, 4.43, 41.3], [0.86, 10.43, 41.3], [-1.13, 1.73, 39.23], [0.99, 9.12, 39.11], [0.99, 3.13, 39.11], [-1.13, 7.73, 38.98], [3.1, 6.12, 36.92], [-1.14, 6.1, 36.92], [1.09, 10.43, 36.92], [0.86, 4.43, 36.92], [-1.15, 7.72, 34.74], [1.0, 3.18, 34.68], [0.96, 9.17, 34.68], [-1.13, 1.79, 34.8], [-1.31, 6.5, 32.13], [3.17, 5.96, 32.93], [0.99, 4.57, 32.46], [0.82, 10.27, 32.32], [-1.24, 1.88, 31.21], [1.18, 2.5, 30.77]], "relaxed_positions_A": [[1.82, 3.0, 7.28], [-0.88, 10.59, 8.1], [-0.88, 7.41, 8.09], [0.05, 3.0, 7.93], [-1.99, 6.0, 7.96], [-3.1, 6.0, 9.41], [0.92, 3.0, 9.6], [-1.0, 7.51, 10.95], [-1.0, 10.48, 10.95], [-4.19, 6.0, 10.91], [-2.09, 9.0, 10.98], [1.06, 3.0, 12.43], [-3.18, 6.0, 12.43], [3.18, 4.5, 13.93], [-1.06, 7.49, 13.93], [0.0, 3.0, 13.93], [-2.12, 6.0, 13.93], [-3.18, 6.0, 15.43], [1.06, 3.0, 15.43], [-1.06, 7.49, 16.93], [3.18, 4.5, 16.93], [0.0, 0.0, 16.93], [2.12, 3.0, 16.93], [1.06, 3.0, 18.43], [-3.18, 6.0, 18.43], [3.18, 4.5, 19.93], [-1.06, 7.49, 19.93], [0.0, 3.0, 19.93], [-2.12, 6.0, 19.93], [-3.18, 6.0, 21.43], [1.06, 3.0, 21.43], [-1.06, 7.49, 22.92], [3.18, 4.5, 22.92], [0.0, 0.0, 22.92], [2.12, 3.0, 22.92], [1.06, 3.0, 24.42], [-3.18, 6.0, 24.42], [3.1, 4.52, 25.91], [-1.08, 7.48, 25.86], [0.07, 2.96, 25.96], [-2.07, 5.95, 25.87], [-3.16, 5.91, 27.34], [1.09, 2.93, 27.5], [-1.16, 7.44, 29.1], [3.12, 4.47, 28.82], [-0.0, 11.9, 28.8], [2.08, 2.98, 29.06], [1.53, 6.2, 30.14], [1.82, 9.0, 7.28], [-0.88, 4.6, 8.1], [-0.88, 1.41, 8.09], [0.05, 9.0, 7.93], [2.24, 6.0, 7.96], [1.14, 6.0, 9.41], [0.92, 8.99, 9.6], [-1.0, 1.52, 10.95], [-1.0, 4.49, 10.95], [0.05, 6.0, 10.91], [-2.09, 3.0, 10.98], [1.06, 8.99, 12.43], [1.06, 6.0, 12.43], [-1.06, 4.5, 13.93], [3.18, 7.49, 13.93], [0.0, 8.99, 13.93], [2.12, 6.0, 13.93], [1.06, 6.0, 15.43], [1.06, 8.99, 15.43], [3.18, 7.49, 16.93], [-1.06, 4.5, 16.93], [0.0, 6.0, 16.93], [-2.12, 3.0, 16.93], [1.06, 8.99, 18.43], [1.06, 6.0, 18.43], [-1.06, 4.5, 19.93], [-1.06, 1.5, 19.93], [0.0, 8.99, 19.93], [2.12, 6.0, 19.93], [1.06, 6.0, 21.43], [1.06, 8.99, 21.43], [3.18, 7.49, 22.92], [-1.06, 4.5, 22.92], [0.0, 6.0, 22.92], [-2.12, 3.0, 22.92], [1.06, 8.99, 24.42], [1.06, 6.0, 24.42], [-0.99, 4.46, 25.9], [-1.05, 1.49, 25.93], [-0.09, 9.01, 25.85], [2.06, 6.03, 25.96], [1.0, 6.0, 27.48], [1.05, 9.04, 27.28], [3.18, 7.47, 28.55], [-1.11, 4.57, 28.78], [-0.01, 6.01, 29.03], [-2.06, 3.04, 28.66], [-2.96, 6.03, 30.29], [0.1, 8.97, 55.94], [-1.54, 7.42, 56.75], [2.84, 5.68, 53.85], [-1.14, 6.16, 54.58], [1.06, 10.48, 54.3], [0.68, 4.3, 54.78], [-1.22, 7.71, 52.43], [1.01, 3.33, 52.42], [0.91, 9.05, 52.19], [-1.12, 1.81, 52.11], [-1.13, 6.16, 50.08], [3.1, 6.14, 50.08], [1.1, 4.47, 50.09], [0.87, 10.47, 50.09], [-1.12, 1.77, 48.02], [1.0, 9.16, 47.9], [1.0, 3.16, 47.9], [-1.12, 7.76, 47.77], [3.11, 6.16, 45.7], [-1.14, 6.14, 45.7], [1.1, 10.47, 45.71], [0.87, 4.47, 45.71], [-1.12, 7.76, 43.64], [1.0, 3.16, 43.52], [1.0, 9.16, 43.52], [-1.12, 1.77, 43.39], [-1.13, 6.16, 41.33], [3.1, 6.14, 41.33], [1.1, 4.47, 41.33], [0.87, 10.47, 41.33], [-1.12, 1.77, 39.27], [1.0, 9.16, 39.14], [1.0, 3.16, 39.14], [-1.12, 7.76, 39.01], [3.11, 6.16, 36.95], [-1.14, 6.14, 36.95], [1.1, 10.47, 36.95], [0.87, 4.47, 36.95], [-1.14, 7.77, 34.78], [0.99, 3.2, 34.74], [0.98, 9.22, 34.72], [-1.13, 1.81, 34.81], [-1.28, 6.39, 32.24], [3.18, 5.98, 32.95], [1.01, 4.53, 32.5], [0.84, 10.25, 32.32], [-1.22, 1.88, 31.23], [1.15, 2.55, 30.71]], "largest_force_eV_per_A": 0.026}, "notes_on_the_results": {"warnings": ["Cu₂O's bare levels, and so the dipole, are those of its partly filled plane, and may be far from a real surface's. So may the line-up, where the crystals hardly bond.", "Cu₂CdGeTe₄'s bare levels, and so the dipole, are those of its partly filled plane, and may be far from a real surface's. So may the line-up, where the crystals hardly bond.", "Alone, the slab of Cu₂O has rearranged, moving an atom of Cu by 2.0 Å. Its bare levels are that slab's, and the work is measured against it.", "Alone, the slab of Cu₂CdGeTe₄ has rearranged, moving an atom of Cu by 2.5 Å. Its bare levels are that slab's, and the work is measured against it.", "The method joins the film to the table's slab again only where under 0.5 J/m² of work is left, so this joined cell is the search's own, and may not be the lowest. A lower one would have a higher work, and could have another line-up and dipole.", "The comparison with measurements had each search's own bare slabs and joined cell, so it doesn't test a work that is found this way.", "The comparison with measurements had no search of the whole zone, and took every spin–orbit shift from r²SCAN, so it doesn't test how the edges of Cu₂CdGeTe₄ are found here."]}, "run_times": ["structure search with the learned potential PET-MAD and D3 (144 atoms): 263 s on 16 vCPUs (AMD EPYC).", "r²SCAN+rVV10 potentials and edges of a bulk crystal in our DFT code, 2 runs (6 to 8 atoms): 6 to 7 s each on 16 vCPUs (AMD EPYC).", "HSE06 band edges of a bulk crystal in our DFT code, 2 runs (6 to 8 atoms): 9 to 37 s each on 16 vCPUs (AMD EPYC).", "r²SCAN+rVV10 relaxation of a slab in our DFT code, 3 runs (48 to 144 atoms): 56 to 873 s each on 16 vCPUs (Intel Xeon).", "r²SCAN+rVV10 single point of a slab in our DFT code, 3 runs (48 to 144 atoms): 75 to 479 s each on 16 vCPUs (Intel Xeon).", "r²SCAN+rVV10 single point of the table's slab in our DFT code (96 atoms): 112 s on 16 vCPUs (AMD EPYC).", "HSE06 band edges of Cu₂O, at listed points and over the zone, in our DFT code (6 atoms): 9 s on 16 vCPUs (AMD EPYC).", "HSE06 band edges of Cu₂CdGeTe₄, at listed points and over the zone, in our DFT code (8 atoms): 32 s on 16 vCPUs (AMD EPYC).", "HSE06 band edges of Cu₂CdGeTe₄ over the zone, without and with spin–orbit coupling, each started from r²SCAN, in our DFT code (8 atoms): 765 s on 16 vCPUs (Intel Xeon)."]}